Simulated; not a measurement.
{"material": "P2₁3 CoSi(110) on Pnma YCrO₃(100)", "family": "metals on semiconductors and insulators", "design": {"substrate": "YCrO3", "film": "CoSi", "fit": 1}, "method": "Our DFT code. r²SCAN+rVV10 with PAW at 480 eV and a dipole correction, on two stoichiometric slabs that meet at one interface, in vacuum. A metal's slab is about 12 Å thick, and another's about 18 to 22 Å, or less in the densest crystals. The learned potential PET-MAD, with D3, thins the strained film, relaxes each slab's far face, and searches the placings of a few stored endings. It moves a magnetic metal, and some other magnets, only as a whole, and those thin as a usual metal does. For up to three pairs of endings, DFT then relaxes up to 6 Å on each side of the interface, with the rest of the film rigid, and the same atoms of each slab alone. The values are those of the pair with the highest work of separation less the cost of its two cuts, which is the potential's less what the bare slabs gain in DFT. Band edges are the unstrained bulk crystals' in HSE06, plus spin–orbit shifts from r²SCAN in VASP where an element is as heavy as Cu (in a magnet, only with Se, Br, Te or I). They are lined up by the atoms' potentials in each slab's middle, and followed to the interface along any field there. Where a metal's carriers enter r²SCAN's own bands, they are read just behind the relaxed atoms. The crystals were relaxed once beforehand in VASP's r²SCAN+rVV10, and PET-MAD ranked their faces.", "check_against_measurements": {"summary": "The barriers were compared with published measurements on 249 pairs, whatever face was measured and with a pair's two barriers related by its measured gap, and were 0.45 eV off for electrons and 0.53 for holes (root mean square), with the largest misses on wide gaps. Their differences between two substrates under one metal beat predicting none, though for electrons only narrowly without the gaps of over 5 eV, but those between two metals on one substrate didn't: they were 0.44 eV off against 0.38, though 70% of those measured at 0.2 eV or more had the right sign. The works were compared with those of 62 pairs, mostly from liquid drops on ceramics or glass and then raised by 28% (the median by which the solid metals' calculated surface energies exceed their liquids' measured surface tensions), and were 0.76 J/m² too high on average, most of all on nitrides, SiC and diamond, and their differences were worse than predicting none (1.04 against 0.54 J/m²). The dipole is unchecked. Where two metals' barriers were calculated to differ by 0.65 eV or more, the measured difference was typically a third of that, so a ranking of metals is the calculation's, and may not hold in real contacts. The 25 electron barriers that were calculated at 0.6 eV or less, with 1.5 eV or more for holes, were 0.5 eV too low on average. About a fifth of the library was added after this comparison: most of its magnets, ordered alloys and semimetals, every crystal of over 24 atoms, and those with Pr, Nd or a noble gas. Eleven electron barriers with those metals, seven of them Cr's, were then 0.77 eV off, or 0.43 without Cr on BN, which was 2.2 eV too low. Three more were stopped unfinished.", "properties": {"electron barrier": {"bar": "missed, with an error in a change of substrate of 0.63 eV, against a bar of 0.40 and 1.31 for predicting no change", "least_change_taken_as_resolved": "0.65 eV"}, "hole barrier": {"bar": "missed, with an error in a change of substrate of 0.80 eV, against a bar of 0.40 and 1.71 for predicting no change", "least_change_taken_as_resolved": "0.8 eV"}}, "failed": {"a barrier's change between two metals on one substrate": "an error of 0.44 eV, against a bar of 0.40 and 0.38 for predicting no change", "work of separation": "an error in a change of 1.04 J/m², against a bar of 0.45 and 0.54 for predicting no change"}}, "known_limit": "Against measurements of liquid metals on crystals with a gap, this method's works of separation did worse than predicting no change. They are those of ideal, clean faces, and can be many times the measured ones, above all on diamond, SiC and nitrides.", "no_result": "The electrons did not reach self-consistency.", "run_times": ["structure search with the learned potential PET-MAD and D3 (236 atoms): 650 s on 16 vCPUs (AMD EPYC).", "r²SCAN+rVV10 potentials and edges of a bulk crystal in our DFT code (20 atoms): 12 s on 16 vCPUs (AMD EPYC).", "HSE06 band edges of a bulk crystal in our DFT code (20 atoms): 19 s on 16 vCPUs (AMD EPYC).", "r²SCAN+rVV10 relaxation of a slab in our DFT code, with no result: 32,066 s on 16 vCPUs (AMD EPYC).", "r²SCAN+rVV10 relaxation of a slab in our DFT code, 2 runs (96 to 140 atoms): 92 to 290 s each on 16 vCPUs (AMD EPYC).", "r²SCAN+rVV10 single point of a slab in our DFT code (96 atoms): 60 s on 16 vCPUs (AMD EPYC).", "r²SCAN+rVV10 single point of a slab in our DFT code (140 atoms): 145 s on 60 vCPUs (Intel Xeon)."]}